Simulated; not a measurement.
{"series": "Adsorption of BCl3 on AlN(0001)", "what_changes": "how the surface is ended", "about": "These values are gathered from the members' own records, and the series may have further members that aren't given here. A pair of members is compared in the methods that have both. The methods disagree on it if two put it in opposite orders, each by more than any stated margin, and it's otherwise too close to tell if one is within that margin. Signs are counted likewise. A percentage is null where the mean size is within the margin. Agreement between methods doesn't show that they're right.", "quantities": [{"quantity": "adsorption energy, in eV", "methods_and_checks": ["Plane-wave PAW DFT, with one adsorbate in a periodic slab's cell. A learned potential proposed the poses, r²SCAN+rVV10 relaxed the best, and the other functionals took its lowest structure, which they relaxed again on metals and left as it was elsewhere, so another form may be lower in them. Each value is for the lowest structure found in which the adsorbate stays whole, counted from the clean slab and the free adsorbate, and is negative for binding. A member that reacted in every start, or in effect in its lowest structure, is missing. Reactions weren't searched for and no barrier was calculated, so a member with no remark on a lower product may be only metastable too. Members can also differ in their cell, as each one's coverage shows, and unlike surfaces in their slab's thickness and in how fully they're ended."], "members": [{"member": "AlN(0001), with three F for every four top Al atoms", "note": "1.0 per nm²; B bonded to the surface's F at 1.46 Å, with 5 Al–F bonds of the slab opened; its class is unchecked against measurements", "r²SCAN+rVV10": -2.12, "rev-vdW-DF2": -1.72, "RPBE-D3": -1.7, "HSE06-D3": -2.27, "ωB97M-V": -2.01}, {"member": "AlN(0001), with NH₂ on three in four of the top Al atoms and NH₃ on the rest", "note": "1.0 per nm²; B bonded to the surface's N at 1.60 Å, hydrogen-bonded; its class is unchecked against measurements", "r²SCAN+rVV10": -0.92, "rev-vdW-DF2": -0.8, "RPBE-D3": -0.83, "HSE06-D3": -1.04, "ωB97M-V": -0.95}, {"member": "AlN(0001), with OH on three in four of the top Al atoms and H₂O on the rest", "note": "1.0 per nm²; B bonded to the surface's O at 1.35 Å, hydrogen-bonded, with 1 O–H bond of the slab opened; counted from a metastable form of the clean slab; its class is unchecked against measurements", "r²SCAN+rVV10": -1.92, "rev-vdW-DF2": -1.78, "RPBE-D3": -1.37, "HSE06-D3": -2.04, "ωB97M-V": -1.78}], "agreement": {"margin": 0.05, "all methods": {"on_each_member's_sign": {"agree": 3, "disagree": 0}, "on_each_pair's_order": {"agree": 2, "disagree": 1}}, "rev-vdW-DF2 against r²SCAN+rVV10": {"on_each_member's_sign": {"agree": 3, "disagree": 0}, "on_each_pair's_order": {"agree": 2, "disagree": 1}, "mean_difference": 0.22, "mean_absolute_difference_as_percent_of_the_mean_size": 13.3, "mean_absolute_difference_in_changes_between_members_as_percent_of_their_mean_size": 23.3}, "RPBE-D3 against r²SCAN+rVV10": {"on_each_member's_sign": {"agree": 3, "disagree": 0}, "on_each_pair's_order": {"agree": 3, "disagree": 0}, "mean_difference": 0.353, "mean_absolute_difference_as_percent_of_the_mean_size": 21.4, "mean_absolute_difference_in_changes_between_members_as_percent_of_their_mean_size": 38.3}, "HSE06-D3 against r²SCAN+rVV10": {"on_each_member's_sign": {"agree": 3, "disagree": 0}, "on_each_pair's_order": {"agree": 3, "disagree": 0}, "mean_difference": -0.13, "mean_absolute_difference_as_percent_of_the_mean_size": 7.9, "mean_absolute_difference_in_changes_between_members_as_percent_of_their_mean_size": 2.5}, "ωB97M-V against r²SCAN+rVV10": {"on_each_member's_sign": {"agree": 3, "disagree": 0}, "on_each_pair's_order": {"agree": 3, "disagree": 0}, "mean_difference": 0.0733, "mean_absolute_difference_as_percent_of_the_mean_size": 5.6, "mean_absolute_difference_in_changes_between_members_as_percent_of_their_mean_size": 14.2}}}]}